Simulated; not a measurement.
{"series": "added HCl (3 for each (1×1) cell), on bare (-111) faces of the class: oxide", "what_changes": "the material, and with it the slab's cell and thickness", "about": "These values are gathered from the members' own records, and the series may have further members that aren't given here. A pair of members is compared in the methods that have both. The methods disagree on it if two put it in opposite orders, each by more than any stated margin, and it's otherwise too close to tell if one is within that margin. Signs are counted likewise. A percentage is null where the mean size is within the margin. Agreement between methods doesn't show that they're right.", "quantities": [{"quantity": "the mean energy of HCl(g) → HCl(surface, split or whole), in eV", "methods_and_checks": ["r²SCAN+rVV10, on the lowest structures that a search on learned potentials and DFT's relaxations found. A mean or a change counts from the starting surface. RPBE, rev-vdW-DF2 and HSE06 are single points on the r²SCAN+rVV10 structures and lattice, and of those only rev-vdW-DF2 has dispersion. The cell keeps the untreated lattice, so a modified layer can be strained. Energies have no zero-point, thermal or spin–orbit terms, and none is a barrier. These values haven't been checked against measurements."], "members": [{"member": "bare monoclinic HfO₂(-111), at 6.9 per nm²", "note": "Back bonds broken in the cell: 6. Added atoms that lie beneath a neighbour, other than H on N, O or a halogen: 0. Still whole: 0 of the 9 HCl. New bonds among the surface's own atoms: 3 Hf–O. Formed, and still on the surface: 3 H₂O (3 bonded to an atom of the surface).", "r²SCAN+rVV10": -1.54, "RPBE": -0.65, "rev-vdW-DF2": -1.3, "HSE06": -1.2}, {"member": "bare monoclinic ZrO₂(-111), at 6.8 per nm²", "note": "Back bonds broken in the cell: 6. Added atoms that lie beneath a neighbour, other than H on N, O or a halogen: 0. Still whole: 0 of the 9 HCl. New bonds among the surface's own atoms: 3 Zr–O. Formed, and still on the surface: 3 H₂O (3 bonded to an atom of the surface).", "r²SCAN+rVV10": -1.51, "RPBE": -0.66, "rev-vdW-DF2": -1.3, "HSE06": -1.21}], "agreement": {"margin": 0.03, "all methods": {"on_each_member's_sign": {"agree": 2, "disagree": 0}, "on_each_pair's_order": {"agree": 0, "disagree": 0, "too_close_to_tell": 1}}, "RPBE against r²SCAN+rVV10": {"on_each_member's_sign": {"agree": 2, "disagree": 0}, "on_each_pair's_order": {"agree": 0, "disagree": 0, "too_close_to_tell": 1}, "mean_difference": 0.87, "mean_absolute_difference_as_percent_of_the_mean_size": 57.0, "mean_absolute_difference_in_changes_between_members_as_percent_of_their_mean_size": 133.3}, "rev-vdW-DF2 against r²SCAN+rVV10": {"on_each_member's_sign": {"agree": 2, "disagree": 0}, "on_each_pair's_order": {"agree": 0, "disagree": 0, "too_close_to_tell": 1}, "mean_difference": 0.225, "mean_absolute_difference_as_percent_of_the_mean_size": 14.8, "mean_absolute_difference_in_changes_between_members_as_percent_of_their_mean_size": 100.0}, "HSE06 against r²SCAN+rVV10": {"on_each_member's_sign": {"agree": 2, "disagree": 0}, "on_each_pair's_order": {"agree": 0, "disagree": 0, "too_close_to_tell": 1}, "mean_difference": 0.32, "mean_absolute_difference_as_percent_of_the_mean_size": 21.0, "mean_absolute_difference_in_changes_between_members_as_percent_of_their_mean_size": 133.3}}}, {"quantity": "the rise of the vacuum level over the slab's inside, in eV", "methods_and_checks": ["r²SCAN+rVV10, on the lowest structures that a search on learned potentials and DFT's relaxations found. A mean or a change counts from the starting surface. RPBE, rev-vdW-DF2 and HSE06 are single points on the r²SCAN+rVV10 structures and lattice, and of those only rev-vdW-DF2 has dispersion. The cell keeps the untreated lattice, so a modified layer can be strained. Energies have no zero-point, thermal or spin–orbit terms, and none is a barrier. These values haven't been checked against measurements. A rebuilt layer's shift of levels depends on the structure that its search ended in, which all the methods share. In 76 such layers a second search moved it by a mean 22% (0.24 eV) in r²SCAN+rVV10, and by up to 2 eV, with a change of sign. It moved 78 plain overlayers' shifts by a mean 4%, and seven of those by 0.05 to 0.5 eV."], "members": [{"member": "bare monoclinic HfO₂(-111), at 6.9 per nm²", "r²SCAN+rVV10": 1.44, "RPBE": 1.46, "rev-vdW-DF2": 1.31, "HSE06": 1.52}, {"member": "bare monoclinic ZrO₂(-111), at 6.8 per nm²", "r²SCAN+rVV10": 1.62, "RPBE": 1.62, "rev-vdW-DF2": 1.46, "HSE06": 1.67}], "agreement": {"margin": 0.03, "all methods": {"on_each_member's_sign": {"agree": 2, "disagree": 0}, "on_each_pair's_order": {"agree": 1, "disagree": 0}}, "RPBE against r²SCAN+rVV10": {"on_each_member's_sign": {"agree": 2, "disagree": 0}, "on_each_pair's_order": {"agree": 1, "disagree": 0}, "mean_difference": 0.01, "mean_absolute_difference_as_percent_of_the_mean_size": 0.7, "mean_absolute_difference_in_changes_between_members_as_percent_of_their_mean_size": 11.1}, "rev-vdW-DF2 against r²SCAN+rVV10": {"on_each_member's_sign": {"agree": 2, "disagree": 0}, "on_each_pair's_order": {"agree": 1, "disagree": 0}, "mean_difference": -0.145, "mean_absolute_difference_as_percent_of_the_mean_size": 9.5, "mean_absolute_difference_in_changes_between_members_as_percent_of_their_mean_size": 16.7}, "HSE06 against r²SCAN+rVV10": {"on_each_member's_sign": {"agree": 2, "disagree": 0}, "on_each_pair's_order": {"agree": 1, "disagree": 0}, "mean_difference": 0.065, "mean_absolute_difference_as_percent_of_the_mean_size": 4.2, "mean_absolute_difference_in_changes_between_members_as_percent_of_their_mean_size": 16.7}}}]}